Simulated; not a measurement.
{"material": "R32 Ni₃S₂(01-12) on R-3m RbLaO₂(10-14)", "family": "metals on semiconductors and insulators", "design": {"substrate": "RbLaO2", "film": "Ni3S2", "fit": 1}, "method": "One abrupt interface between two stoichiometric slabs in vacuum, at 0 K, with the film strained to the substrate. Indices are on the axes of each space group's standard setting. Each crystal was relaxed beforehand in r²SCAN+rVV10 in VASP. The learned potential PET-MAD ranked its faces and endings, and with D3 chose the arrangement, and but for magnetic metals and some other magnets set the film's thinning and inner displacements and each slab's far face, which DFT holds as they are. r²SCAN+rVV10 in our DFT code (PAW, 480 eV, dipole correction) relaxed up to 6 Å on each side of the interface, and the same atoms of each slab alone, for up to three pairs of endings. The values are those of the pair with the highest work of separation less the cost of its two cuts, which is the potential's less what the bare slabs gain in DFT. Band edges are those of the unstrained bulk crystals in HSE06, plus any spin–orbit shift from r²SCAN in VASP, lined up by the atoms' potentials in each slab's middle, and followed to the interface along any field there.", "check_against_measurements": {"summary": "The barriers were compared with published measurements on 249 pairs, whatever face was measured and with a pair's two barriers related by its measured gap, and were 0.45 eV off for electrons and 0.53 for holes (root mean square), with the largest misses on wide gaps. Their differences between two substrates under one metal beat predicting none, though for electrons only narrowly without the gaps of over 5 eV, but those between two metals on one substrate didn't: they were 0.44 eV off against 0.38, though 70% of those measured at 0.2 eV or more had the right sign. The works were compared with those of 62 pairs, mostly from liquid drops on ceramics or glass and then raised by 28% (the median by which the solid metals' calculated surface energies exceed their liquids' measured surface tensions), and were 0.76 J/m² too high on average, most of all on nitrides, SiC and diamond, and their differences were worse than predicting none (1.04 against 0.54 J/m²). The dipole is unchecked. Where two metals' barriers were calculated to differ by 0.65 eV or more, the measured difference was typically a third of that, so a ranking of metals is the calculation's, and may not hold in real contacts. The 25 electron barriers that were calculated at 0.6 eV or less, with 1.5 eV or more for holes, were 0.5 eV too low on average. About a fifth of the library was added after this comparison: most of its magnets, ordered alloys and semimetals, every crystal of over 24 atoms, and those with Pr, Nd or a noble gas. Eleven electron barriers with those metals, seven of them Cr's, were then 0.77 eV off, or 0.43 without Cr on BN, which was 2.2 eV too low. Three more were stopped unfinished.", "properties": {"electron barrier": {"bar": "missed, with an error in a change of substrate of 0.63 eV, against a bar of 0.40 and 1.31 for predicting no change", "least_change_taken_as_resolved": "0.65 eV"}, "hole barrier": {"bar": "missed, with an error in a change of substrate of 0.80 eV, against a bar of 0.40 and 1.71 for predicting no change", "least_change_taken_as_resolved": "0.8 eV"}}, "failed": {"a barrier's change between two metals on one substrate": "an error of 0.44 eV, against a bar of 0.40 and 0.38 for predicting no change", "work of separation": "an error in a change of 1.04 J/m², against a bar of 0.45 and 0.54 for predicting no change"}}, "known_limit": "Against measurements of liquid metals on crystals with a gap, this method's works of separation did worse than predicting no change. They are those of ideal, clean faces, and can be many times the measured ones, above all on diamond, SiC and nitrides. Our DFT code often warns that a k-mesh, which is shifted off Γ, lacks the crystal's symmetry. For 107 bulk crystals with that warning, the HSE06 gaps were within 0.1 eV of VASP's. Its effect on the slabs is untested.", "warnings": ["Nothing tests how far the two crystals would react in time, or whether this interface could be grown. Other faces, endings or oxygen contents can give very different values."], "caution": "Some of these results are doubtful; see the notes after them.", "substrate": {"formula": "RbLaO2", "space_group": "R-3m", "lattice_lengths_A": [3.722, 3.722, 19.47], "face": "(10-14)", "cells_in_the_ending": 1, "outer_planes_before_relaxing": "RbLaO, O at 0.5 Å, RbLaO at 2.8 Å", "on_the_relaxed_bare_face": "each element's outermost atom lies at a depth of 0.0 Å for Rb, 0.1 Å for O and 0.3 Å for La", "hse06_gap_eV": 4.75, "r2scan_rvv10_gap_without_spin_orbit_coupling_eV": 3.78, "spin_orbit_coupling_included": true, "bare_ionisation_energy_eV": 4.5, "bare_electron_affinity_eV": -0.25}, "film": {"formula": "Ni3S2", "space_group": "R32", "lattice_lengths_A": [5.659, 5.659, 7.032], "face": "(01-12)", "cells_in_the_ending": 1, "outer_planes_before_relaxing": "Ni, Ni at 0.7 Å, S₂ at 1.4 Å, Ni at 2.1 Å", "on_the_relaxed_bare_face": "each element's outermost atom lies at a depth of 0.0 Å for S and 0.1 Å for Ni", "note": "The lattice lengths are the unstrained crystal's, and the bare levels the strained film's.", "bare_work_function_eV": 4.82}, "fit": "4 cells of Ni₃S₂(01-12) on 3 of RbLaO₂(10-14), with [01-1-1] along [20-2-1], in 86.9 Å² and 184 atoms; the film is strained by −1.3% and −3.2% in the plane and +2.5% along its normal", "values": {"electron_barrier_eV": 1.98, "hole_barrier_eV": 2.77, "work_of_separation_J_per_m2": 1.08, "shortest_distance_across_A": 1.85, "interface_dipole_eV": 3.09}, "standard_errors": {}, "definitions": {"electron_barrier_eV": "The substrate's conduction edge less the Fermi level.", "hole_barrier_eV": "The Fermi level less the substrate's valence edge.", "work_of_separation_J_per_m2": "The energy to part the interface into two relaxed slabs, with the film still strained.", "shortest_distance_across_A": "The shortest distance between an atom of the substrate and one of the film.", "interface_dipole_eV": "How far joining raises the film's levels against the substrate's, from where a common vacuum level puts them."}, "search": ["the learned potential PET-MAD, with D3's dispersion, relaxed 48 placings of 3 pairs of endings, and has a work of separation of 1.20 J/m² for this one", "RbLaO₂ ends, before relaxing and in one cell of its face, in RbLaO, O at 0.5 Å, RbLaO at 2.8 Å", "Ni₃S₂ ends, before relaxing and in one cell of its face, in Ni, Ni at 0.7 Å, S₂ at 1.4 Å, Ni at 2.1 Å", "Ni₃S₂ is chiral, and the search may have laid it in either hand"], "other_endings": ["in the same DFT with Ni₃S₂ ending in Ni, S₂ at 0.7 Å, Ni at 1.4 Å, Ni at 2.1 Å, which ranks 0.26 J/m² behind: electron barrier 2.49 eV, hole barrier 2.25 eV, dipole +3.07 eV and work of separation 0.96 J/m², with a bare work function of 5.32 eV for Ni₃S₂ and Ni–O nearest across (its joined cell's furthest atom, of Ni, moved 0.75 Å)", "in the same DFT with Ni₃S₂ ending in S, Ni at 0.7 Å, Ni at 1.4 Å, Ni at 2.1 Å (the cut goes through a plane of S₂, and leaves it partly filled, with S), which ranks 0.92 J/m² behind: electron barrier 3.95 eV, hole barrier 0.80 eV, dipole +1.36 eV and work of separation 0.37 J/m², with a bare work function of 5.06 eV for Ni₃S₂ and S–O nearest across (its joined cell's furthest atom, of Rb, moved 0.49 Å)"], "bonding": "shortest distance across 1.85 Å (Ni–O, the film's atom first); contacts within 1.17 times their covalent radii and 0.7 Å of both atoms' shortest: Ni–O 4.6 per nm² at 1.85–1.99 Å, Ni–Rb 3.5 per nm² at 3.06–3.56 Å, Ni–La 1.2 per nm² at 3.06 Å, S–Rb 3.5 per nm² at 3.22–3.51 Å, S–La 3.5 per nm² at 3.24–3.42 Å", "structure": {"cell_A": [[0.0, 7.784, 0.0], [-11.167, 0.0, 0.0], [0.0, 0.0, 46.08]], "symbols": "O Rb La O O Rb La O O Rb La O O Rb La O O Rb La O O Rb La O O Rb La O O Rb La O O Rb La O O Rb La O O Rb La O O Rb La O O Rb La O O Rb La O O Rb La O O Rb La O O Rb La O O Rb La O O Rb La O O Rb La O O Rb La O Ni S S Ni Ni Ni S S Ni Ni Ni S S Ni Ni Ni S S Ni Ni Ni S S Ni Ni Ni S S Ni Ni Ni S S Ni Ni Ni S S Ni Ni Ni S S Ni Ni Ni S S Ni Ni Ni S S Ni Ni Ni S S Ni Ni Ni S S Ni Ni Ni S S Ni Ni Ni S S Ni Ni Ni S S Ni Ni Ni S S Ni Ni Ni S S Ni Ni Ni S S Ni Ni Ni S S Ni Ni", "substrate_atoms": 84, "positions_from_the_learned_potential_A": [[-5.58, 7.28, 7.33], [-3.72, 4.9, 7.13], [-3.72, 0.94, 7.45], [-5.58, 2.61, 7.63], [-3.72, 1.22, 9.77], [-5.58, 6.66, 10.07], [-5.59, 2.84, 10.0], [-7.44, 4.4, 10.28], [-5.58, 2.97, 12.49], [-3.72, 0.66, 12.73], [-3.72, 4.56, 12.73], [-5.58, 6.14, 12.97], [-3.72, 4.75, 15.18], [-5.58, 2.44, 15.42], [-5.58, 6.34, 15.42], [-7.44, 0.14, 15.66], [-5.58, 6.53, 17.87], [-3.72, 4.22, 18.11], [-3.72, 0.33, 18.11], [-5.58, 1.92, 18.34], [-3.71, 0.52, 20.54], [-5.61, 5.97, 20.87], [-5.58, 2.11, 20.79], [-7.44, 3.67, 21.08], [-5.54, 2.29, 23.14], [-7.56, 0.02, 23.41], [-7.47, 3.65, 23.57], [-5.73, 5.38, 23.62], [-1.86, 7.28, 7.33], [-11.16, 4.9, 7.13], [-0.0, 0.94, 7.45], [-1.86, 2.61, 7.63], [-11.16, 1.22, 9.77], [-1.86, 6.66, 10.07], [-1.86, 2.84, 10.0], [-3.72, 4.4, 10.28], [-1.86, 2.97, 12.49], [-0.0, 0.66, 12.73], [-0.0, 4.56, 12.73], [-1.86, 6.14, 12.97], [-0.0, 4.75, 15.18], [-1.86, 2.44, 15.42], [-1.86, 6.34, 15.42], [-3.72, 0.14, 15.66], [-1.86, 6.53, 17.87], [0.0, 4.22, 18.11], [-0.0, 0.33, 18.11], [-1.86, 1.92, 18.34], [-0.01, 0.51, 20.53], [-1.86, 5.98, 20.85], [-1.86, 2.07, 20.83], [-3.68, 3.69, 21.15], [-1.86, 2.19, 23.32], [-3.85, 7.68, 23.53], [-3.76, 3.8, 23.57], [-1.82, 5.37, 23.55], [-9.31, 7.28, 7.33], [-7.44, 4.9, 7.13], [-7.45, 0.94, 7.45], [-9.31, 2.61, 7.63], [-7.44, 1.22, 9.77], [-9.3, 6.66, 10.07], [-9.31, 2.84, 10.0], [-11.17, 4.4, 10.28], [-9.31, 2.97, 12.49], [-7.44, 0.66, 12.73], [-7.44, 4.56, 12.73], [-9.31, 6.14, 12.97], [-7.44, 4.75, 15.18], [-9.31, 2.44, 15.42], [-9.31, 6.34, 15.42], [-11.17, 0.14, 15.66], [-9.31, 6.53, 17.87], [-7.44, 4.22, 18.11], [-7.44, 0.33, 18.11], [-9.31, 1.92, 18.34], [-7.44, 0.51, 20.52], [-9.28, 5.97, 20.87], [-9.31, 2.12, 20.76], [-0.04, 3.69, 21.09], [-9.34, 2.26, 23.08], [-11.03, 7.74, 23.53], [-11.09, 3.84, 23.5], [-9.25, 5.29, 23.68], [-6.31, 3.58, 38.95], [-5.56, 5.5, 38.63], [-2.76, 3.36, 38.38], [-3.56, 5.31, 37.8], [-6.94, 2.3, 36.98], [-3.5, 3.35, 36.27], [-8.35, 5.28, 35.54], [-5.57, 3.28, 35.5], [-6.28, 5.22, 34.8], [-4.13, 2.33, 34.07], [-6.27, 3.3, 33.32], [-5.56, 5.24, 32.62], [-8.35, 3.26, 32.59], [-3.49, 5.2, 31.88], [-6.92, 2.29, 31.14], [-3.47, 3.28, 30.43], [-8.38, 5.2, 29.67], [-5.56, 3.23, 29.75], [-6.27, 5.16, 29.05], [-4.19, 2.32, 28.3], [-6.4, 3.24, 27.48], [-5.48, 5.09, 27.03], [-8.42, 3.29, 26.6], [-3.56, 5.06, 26.28], [-7.64, 1.28, 26.66], [-0.73, 3.58, 38.95], [-11.14, 5.5, 38.63], [-8.34, 3.36, 38.38], [-9.14, 5.31, 37.8], [-1.36, 2.3, 36.98], [-9.08, 3.35, 36.27], [-2.77, 5.28, 35.54], [-11.15, 3.28, 35.5], [-0.7, 5.22, 34.8], [-9.71, 2.33, 34.07], [-0.69, 3.3, 33.32], [-11.14, 5.24, 32.62], [-2.76, 3.26, 32.59], [-9.07, 5.2, 31.88], [-1.34, 2.29, 31.14], [-9.09, 3.26, 30.37], [-2.72, 5.21, 29.72], [-11.14, 3.21, 29.58], [-0.66, 5.17, 28.91], [-9.73, 2.24, 28.06], [-0.74, 3.29, 27.38], [-11.14, 5.18, 26.61], [-2.83, 3.14, 26.66], [-9.16, 5.2, 25.67], [-1.57, 2.12, 25.19], [-6.31, 7.47, 38.95], [-5.56, 1.61, 38.63], [-2.76, 7.25, 38.38], [-3.56, 1.42, 37.8], [-6.94, 6.19, 36.98], [-3.5, 7.25, 36.27], [-8.35, 1.39, 35.54], [-5.57, 7.17, 35.5], [-6.28, 1.33, 34.8], [-4.13, 6.22, 34.07], [-6.27, 7.2, 33.32], [-5.56, 1.35, 32.62], [-8.35, 7.15, 32.59], [-3.49, 1.3, 31.88], [-6.92, 6.18, 31.14], [-3.47, 7.19, 30.44], [-8.4, 1.31, 29.69], [-5.55, 7.16, 29.74], [-6.32, 1.28, 28.99], [-4.1, 6.2, 28.35], [-6.2, 7.12, 27.52], [-5.52, 1.32, 26.82], [-8.01, 6.85, 26.44], [-3.53, 1.16, 26.27], [-6.3, 5.89, 25.32], [-0.73, 7.47, 38.95], [-11.14, 1.61, 38.63], [-8.34, 7.25, 38.38], [-9.14, 1.42, 37.8], [-1.36, 6.19, 36.98], [-9.08, 7.25, 36.27], [-2.77, 1.39, 35.54], [-11.15, 7.17, 35.5], [-0.7, 1.33, 34.8], [-9.71, 6.22, 34.07], [-0.69, 7.2, 33.32], [-11.14, 1.35, 32.62], [-2.76, 7.15, 32.59], [-9.07, 1.3, 31.88], [-1.34, 6.18, 31.14], [-9.09, 7.14, 30.36], [-2.76, 1.33, 29.69], [-11.14, 7.11, 29.58], [-0.71, 1.28, 28.87], [-9.64, 6.11, 28.06], [-0.7, 7.1, 27.35], [-0.23, 1.35, 26.64], [-2.78, 7.02, 26.7], [-9.72, 0.22, 26.47], [-1.55, 5.88, 25.3]], "relaxed_positions_A": [[-5.58, 7.28, 7.33], [-3.72, 4.9, 7.13], [-3.72, 0.94, 7.45], [-5.58, 2.61, 7.63], [-3.72, 1.22, 9.77], [-5.58, 6.66, 10.07], [-5.59, 2.84, 10.0], [-7.44, 4.4, 10.28], [-5.58, 2.97, 12.49], [-3.72, 0.66, 12.73], [-3.72, 4.56, 12.73], [-5.58, 6.14, 12.97], [-3.72, 4.75, 15.18], [-5.58, 2.44, 15.42], [-5.58, 6.34, 15.42], [-7.44, 0.14, 15.66], [-5.58, 6.53, 17.87], [-3.72, 4.22, 18.11], [-3.72, 0.33, 18.11], [-5.58, 1.92, 18.34], [-3.71, 0.55, 20.55], [-5.6, 6.0, 20.83], [-5.57, 2.13, 20.79], [-7.44, 3.7, 21.11], [-5.53, 2.33, 23.15], [-7.53, 0.09, 23.45], [-7.46, 3.7, 23.56], [-5.72, 5.45, 23.59], [-1.86, 7.28, 7.33], [-11.16, 4.9, 7.13], [-0.0, 0.94, 7.45], [-1.86, 2.61, 7.63], [-11.16, 1.22, 9.77], [-1.86, 6.66, 10.07], [-1.86, 2.84, 10.0], [-3.72, 4.4, 10.28], [-1.86, 2.97, 12.49], [0.0, 0.66, 12.73], [0.0, 4.56, 12.73], [-1.86, 6.14, 12.97], [0.0, 4.75, 15.18], [-1.86, 2.44, 15.42], [-1.86, 6.34, 15.42], [-3.72, 0.14, 15.66], [-1.86, 6.53, 17.87], [0.0, 4.22, 18.11], [0.0, 0.33, 18.11], [-1.86, 1.92, 18.34], [-0.01, 0.53, 20.55], [-1.86, 5.99, 20.83], [-1.86, 2.08, 20.83], [-3.68, 3.71, 21.17], [-1.85, 2.23, 23.33], [-3.85, 7.73, 23.54], [-3.77, 3.85, 23.56], [-1.77, 5.42, 23.57], [-9.31, 7.28, 7.33], [-7.44, 4.9, 7.13], [-7.45, 0.94, 7.45], [-9.31, 2.61, 7.63], [-7.44, 1.22, 9.77], [-9.3, 6.66, 10.07], [-9.31, 2.84, 10.0], [-11.17, 4.4, 10.28], [-9.31, 2.97, 12.49], [-7.44, 0.66, 12.73], [-7.44, 4.56, 12.73], [-9.31, 6.14, 12.97], [-7.44, 4.75, 15.18], [-9.31, 2.44, 15.42], [-9.31, 6.34, 15.42], [-11.17, 0.14, 15.66], [-9.31, 6.53, 17.87], [-7.44, 4.22, 18.11], [-7.44, 0.33, 18.11], [-9.31, 1.92, 18.34], [-7.43, 0.54, 20.54], [-9.27, 5.99, 20.85], [-9.3, 2.13, 20.75], [-0.02, 3.7, 21.11], [-9.32, 2.28, 23.09], [-10.98, 7.73, 23.48], [-11.08, 3.83, 23.51], [-9.25, 5.32, 23.71], [-6.36, 3.57, 38.97], [-5.6, 5.49, 38.65], [-2.8, 3.35, 38.4], [-3.6, 5.3, 37.82], [-6.99, 2.29, 37.0], [-3.54, 3.34, 36.29], [-8.39, 5.27, 35.56], [-5.61, 3.27, 35.52], [-6.32, 5.22, 34.82], [-4.17, 2.32, 34.09], [-6.31, 3.3, 33.34], [-5.6, 5.23, 32.64], [-8.39, 3.25, 32.61], [-3.53, 5.19, 31.9], [-6.96, 2.28, 31.16], [-3.52, 3.27, 30.44], [-8.41, 5.2, 29.69], [-5.61, 3.23, 29.76], [-6.32, 5.17, 29.04], [-4.25, 2.31, 28.32], [-6.42, 3.25, 27.45], [-5.46, 5.07, 27.01], [-8.46, 3.28, 26.61], [-3.49, 5.01, 26.37], [-7.7, 1.29, 26.8], [-0.77, 3.57, 38.97], [-11.18, 5.49, 38.65], [-8.39, 3.35, 38.4], [-9.18, 5.3, 37.82], [-1.4, 2.29, 37.0], [-9.12, 3.34, 36.29], [-2.81, 5.27, 35.56], [-11.19, 3.27, 35.52], [-0.74, 5.22, 34.82], [-9.75, 2.32, 34.09], [-0.73, 3.3, 33.34], [-11.18, 5.23, 32.64], [-2.8, 3.25, 32.61], [-9.11, 5.19, 31.9], [-1.38, 2.28, 31.16], [-9.12, 3.25, 30.4], [-2.76, 5.2, 29.74], [-11.18, 3.22, 29.63], [-0.67, 5.18, 28.95], [-9.75, 2.23, 28.12], [-0.73, 3.28, 27.43], [-11.16, 5.16, 26.66], [-2.83, 3.07, 26.69], [-9.23, 5.22, 25.69], [-1.59, 2.05, 25.2], [-6.36, 7.46, 38.97], [-5.6, 1.6, 38.65], [-2.8, 7.24, 38.4], [-3.6, 1.41, 37.82], [-6.99, 6.19, 37.0], [-3.54, 7.24, 36.29], [-8.39, 1.38, 35.56], [-5.61, 7.17, 35.52], [-6.32, 1.32, 34.82], [-4.17, 6.21, 34.09], [-6.31, 7.19, 33.34], [-5.6, 1.34, 32.64], [-8.39, 7.15, 32.61], [-3.53, 1.3, 31.9], [-6.96, 6.17, 31.16], [-3.52, 7.18, 30.47], [-8.44, 1.3, 29.7], [-5.6, 7.16, 29.74], [-6.37, 1.29, 29.0], [-4.15, 6.19, 28.38], [-6.19, 7.14, 27.51], [-5.55, 1.34, 26.72], [-8.02, 6.82, 26.46], [-3.52, 1.1, 26.35], [-6.23, 5.92, 25.32], [-0.77, 7.46, 38.97], [-11.18, 1.6, 38.65], [-8.39, 7.24, 38.4], [-9.18, 1.41, 37.82], [-1.4, 6.19, 37.0], [-9.12, 7.24, 36.29], [-2.81, 1.38, 35.56], [-11.19, 7.17, 35.52], [-0.74, 1.32, 34.82], [-9.75, 6.21, 34.09], [-0.73, 7.19, 33.34], [-11.18, 1.34, 32.64], [-2.8, 7.15, 32.61], [-9.11, 1.3, 31.9], [-1.38, 6.17, 31.16], [-9.12, 7.14, 30.4], [-2.81, 1.32, 29.71], [-11.17, 7.12, 29.63], [-0.75, 1.27, 28.91], [-9.67, 6.11, 28.09], [-0.7, 7.09, 27.38], [-0.25, 1.34, 26.67], [-2.79, 6.99, 26.77], [-9.74, 0.21, 26.45], [-1.55, 5.89, 25.34]], "largest_force_eV_per_A": 0.015}, "notes_on_the_results": {"warnings": ["The joined cell has rearranged, moving an atom of Ni in Ni₃S₂ by 1.9 Å, and another search could end elsewhere.", "Alone, the slab of Ni₃S₂ has rearranged, moving an atom of Ni by 2.0 Å, much as in the joined cell. Its bare levels are that slab's, and the work is measured against it."]}, "run_times": ["structure search with the learned potential PET-MAD and D3 (184 atoms): 430 s on 16 vCPUs (AMD EPYC).", "r²SCAN+rVV10 potentials and edges of a bulk crystal in our DFT code (4 atoms): 8 s on 16 vCPUs (AMD EPYC).", "HSE06 band edges of a bulk crystal in our DFT code (4 atoms): 8 s on 16 vCPUs (AMD EPYC).", "r²SCAN+rVV10 relaxation of a slab in our DFT code, 7 runs (84 to 184 atoms): 43 to 2,677 s each on 16 vCPUs (AMD EPYC, Intel Xeon).", "r²SCAN+rVV10 single point of a slab in our DFT code, 3 runs (184 atoms): 310 to 345 s each on 60 vCPUs (AMD EPYC, Intel Xeon).", "r²SCAN+rVV10 single point of a slab in our DFT code, 4 runs (84 to 100 atoms): 81 to 154 s each on 16 vCPUs (AMD EPYC)."]}